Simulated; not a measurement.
{"material": "Cmcm LaRh(010) on Pm-3m LaAlO₃(110)", "family": "metals on semiconductors and insulators", "design": {"substrate": "LaAlO3 Pm-3m", "film": "LaRh", "fit": 1}, "method": "One abrupt interface between two stoichiometric slabs in vacuum, at 0 K, with the film strained to the substrate. Indices are on the axes of each space group's standard setting. Each crystal was relaxed beforehand in r²SCAN+rVV10 in VASP. The learned potential PET-MAD ranked its faces and endings, and with D3 chose the arrangement, and but for magnetic metals and some other magnets set the film's thinning and inner displacements and each slab's far face, which DFT holds as they are. r²SCAN+rVV10 in our DFT code (PAW, 480 eV, dipole correction) relaxed up to 6 Å on each side of the interface, and the same atoms of each slab alone, for up to three pairs of endings. The values are those of the pair with the highest work of separation less the cost of its two cuts, which is the potential's less what the bare slabs gain in DFT. Band edges are those of the unstrained bulk crystals in HSE06, plus any spin–orbit shift from r²SCAN in VASP, lined up by the atoms' potentials in each slab's middle, and followed to the interface along any field there.", "check_against_measurements": {"summary": "The barriers were compared with published measurements on 249 pairs, whatever face was measured and with a pair's two barriers related by its measured gap, and were 0.45 eV off for electrons and 0.53 for holes (root mean square), with the largest misses on wide gaps. Their differences between two substrates under one metal beat predicting none, though for electrons only narrowly without the gaps of over 5 eV, but those between two metals on one substrate didn't: they were 0.44 eV off against 0.38, though 70% of those measured at 0.2 eV or more had the right sign. The works were compared with those of 62 pairs, mostly from liquid drops on ceramics or glass and then raised by 28% (the median by which the solid metals' calculated surface energies exceed their liquids' measured surface tensions), and were 0.76 J/m² too high on average, most of all on nitrides, SiC and diamond, and their differences were worse than predicting none (1.04 against 0.54 J/m²). The dipole is unchecked. Where two metals' barriers were calculated to differ by 0.65 eV or more, the measured difference was typically a third of that, so a ranking of metals is the calculation's, and may not hold in real contacts. The 25 electron barriers that were calculated at 0.6 eV or less, with 1.5 eV or more for holes, were 0.5 eV too low on average. About a fifth of the library was added after this comparison: most of its magnets, ordered alloys and semimetals, every crystal of over 24 atoms, and those with Pr, Nd or a noble gas. Eleven electron barriers with those metals, seven of them Cr's, were then 0.77 eV off, or 0.43 without Cr on BN, which was 2.2 eV too low. Three more were stopped unfinished.", "properties": {"electron barrier": {"bar": "missed, with an error in a change of substrate of 0.63 eV, against a bar of 0.40 and 1.31 for predicting no change", "least_change_taken_as_resolved": "0.65 eV"}, "hole barrier": {"bar": "missed, with an error in a change of substrate of 0.80 eV, against a bar of 0.40 and 1.71 for predicting no change", "least_change_taken_as_resolved": "0.8 eV"}}, "failed": {"a barrier's change between two metals on one substrate": "an error of 0.44 eV, against a bar of 0.40 and 0.38 for predicting no change", "work of separation": "an error in a change of 1.04 J/m², against a bar of 0.45 and 0.54 for predicting no change"}}, "known_limit": "Against measurements of liquid metals on crystals with a gap, this method's works of separation did worse than predicting no change. They are those of ideal, clean faces, and can be many times the measured ones, above all on diamond, SiC and nitrides.", "warnings": ["Nothing tests how far the two crystals would react in time, or whether this interface could be grown. Other faces, endings or oxygen contents can give very different values."], "caution": "Some of these results are doubtful; see the notes after them.", "substrate": {"formula": "LaAlO3", "space_group": "Pm-3m", "lattice_lengths_A": [3.775, 3.775, 3.775], "face": "(110)", "cells_in_the_ending": 1, "outer_planes_before_relaxing": "O, LaAlO at 1.3 Å, O₂ at 2.7 Å (the cut goes through a plane of O₂, and leaves it partly filled, with O)", "on_the_relaxed_bare_face": "each element's outermost atom lies at a depth of 0.0 Å for O, 0.9 Å for La and 1.1 Å for Al", "hse06_gap_eV": 4.87, "r2scan_rvv10_gap_without_spin_orbit_coupling_eV": 4.0, "spin_orbit_coupling_included": true, "bare_ionisation_energy_eV": 7.39, "bare_electron_affinity_eV": 2.52}, "film": {"formula": "LaRh", "space_group": "Cmcm", "lattice_lengths_A": [3.966, 11.513, 4.098], "face": "(010)", "cells_in_the_ending": 1, "outer_planes_before_relaxing": "La, Rh at 0.6 Å, Rh at 2.6 Å", "on_the_relaxed_bare_face": "each element's outermost atom lies at a depth of 0.0 Å for La and 0.7 Å for Rh", "note": "The lattice lengths are the unstrained crystal's, and the bare levels the strained film's.", "bare_work_function_eV": 2.62}, "fit": "4 cells of LaRh(010) on 3 of LaAlO₃(110), with [100] along [001], in 60.5 Å² and 137 atoms; the film is strained by −2.3% and −4.8% in the plane and +5.5% along its normal", "values": {"electron_barrier_eV": 0.65, "hole_barrier_eV": 4.21, "work_of_separation_J_per_m2": 1.05, "shortest_distance_across_A": 2.38, "interface_dipole_eV": -0.56}, "standard_errors": {}, "definitions": {"electron_barrier_eV": "The substrate's conduction edge less the Fermi level.", "hole_barrier_eV": "The Fermi level less the substrate's valence edge.", "work_of_separation_J_per_m2": "The energy to part the interface into two relaxed slabs, with the film still strained.", "shortest_distance_across_A": "The shortest distance between an atom of the substrate and one of the film.", "interface_dipole_eV": "How far joining raises the film's levels against the substrate's, from where a common vacuum level puts them."}, "search": ["the learned potential PET-MAD, with D3's dispersion, relaxed 32 placings, and has a work of separation of 1.43 J/m² for this one", "LaAlO₃ ends, before relaxing and in one cell of its face, in O, LaAlO at 1.3 Å, O₂ at 2.7 Å (the cut goes through a plane of O₂, and leaves it partly filled, with O)", "LaRh ends, before relaxing and in one cell of its face, in La, Rh at 0.6 Å, Rh at 2.6 Å"], "other_endings": [], "bonding": "shortest distance across 2.38 Å (La–O, the film's atom first); contacts within 1.17 times their covalent radii and 0.7 Å of both atoms' shortest: La–O 5.0 per nm² at 2.38–2.57 Å, La–Al 1.7 per nm² at 3.76 Å, Rh–La 3.3 per nm² at 3.90–3.98 Å, La–La 3.3 per nm² at 4.25 Å", "structure": {"cell_A": [[3.775, 0.0, 0.0], [0.0, 16.015, 0.0], [0.0, 0.0, 43.2]], "symbols": "O La Al O O O La Al O O O La Al O O O La Al O O O La Al O O O La Al O O O La Al O O O La Al O O O La Al O O O La Al O O O La Al O O O La Al O O O La Al O O O La Al O O O La Al O O O La Al O O O La Al O O O La Al O O O La Al O O O La Al O O O La Al O O La Rh Rh La La Rh Rh La La Rh Rh La La Rh Rh La La Rh Rh La La Rh Rh La La Rh Rh La La Rh Rh La", "substrate_atoms": 105, "positions_from_the_learned_potential_A": [[1.89, 4.32, 6.81], [0.0, 5.28, 7.78], [1.89, 2.82, 7.89], [0.0, 2.53, 7.71], [1.89, 1.28, 9.02], [1.89, 3.9, 9.34], [3.77, 2.65, 10.52], [1.89, 5.34, 10.5], [0.0, 5.36, 10.5], [1.89, 4.06, 11.91], [1.89, 1.38, 11.79], [0.0, 0.0, 13.17], [1.89, 2.67, 13.17], [0.0, 2.67, 13.17], [1.89, 1.33, 14.51], [1.89, 4.0, 14.51], [0.0, 2.67, 15.84], [1.89, 0.0, 15.84], [0.0, 0.0, 15.84], [1.89, 4.0, 17.18], [1.89, 1.33, 17.18], [0.0, 0.0, 18.51], [1.89, 2.67, 18.51], [0.0, 2.67, 18.51], [1.89, 1.38, 19.91], [1.89, 4.05, 19.81], [3.77, 2.67, 21.1], [1.89, 16.01, 21.18], [0.0, 0.01, 21.2], [1.89, 3.91, 22.37], [1.89, 1.2, 22.67], [0.0, 15.98, 23.9], [1.89, 2.72, 23.68], [0.0, 2.54, 23.8], [1.89, 4.02, 24.95], [1.89, 9.66, 6.81], [0.0, 10.61, 7.78], [1.89, 8.16, 7.89], [0.0, 7.87, 7.71], [1.89, 6.62, 9.02], [1.89, 9.23, 9.34], [3.77, 7.99, 10.52], [1.89, 10.68, 10.5], [0.0, 10.7, 10.5], [1.89, 9.4, 11.91], [1.89, 6.72, 11.79], [0.0, 5.34, 13.17], [1.89, 8.01, 13.17], [0.0, 8.01, 13.17], [1.89, 6.67, 14.51], [1.89, 9.34, 14.51], [0.0, 8.01, 15.84], [1.89, 5.34, 15.84], [0.0, 5.34, 15.84], [1.89, 9.34, 17.18], [1.89, 6.67, 17.18], [0.0, 5.34, 18.51], [1.89, 8.01, 18.51], [0.0, 8.01, 18.51], [1.89, 6.73, 19.94], [1.89, 9.37, 19.84], [3.77, 7.99, 21.15], [1.89, 5.35, 21.22], [0.0, 5.38, 21.23], [1.89, 9.24, 22.44], [1.89, 6.56, 22.78], [0.0, 5.22, 23.99], [1.89, 8.11, 23.84], [0.0, 7.87, 24.04], [1.89, 9.58, 25.04], [1.89, 15.0, 6.81], [0.0, 15.95, 7.78], [1.89, 13.5, 7.89], [0.0, 13.21, 7.71], [1.89, 11.96, 9.02], [1.89, 14.57, 9.34], [3.77, 13.32, 10.52], [1.89, 0.0, 10.5], [0.0, 0.02, 10.5], [1.89, 14.74, 11.91], [1.89, 12.06, 11.79], [0.0, 10.68, 13.17], [1.89, 13.35, 13.17], [0.0, 13.35, 13.17], [1.89, 12.01, 14.51], [1.89, 14.68, 14.51], [0.0, 13.35, 15.84], [1.89, 10.68, 15.84], [0.0, 10.68, 15.84], [1.89, 14.68, 17.18], [1.89, 12.01, 17.18], [0.0, 10.68, 18.51], [1.89, 13.35, 18.51], [0.0, 13.35, 18.51], [1.89, 12.04, 19.93], [1.89, 14.72, 19.81], [3.77, 13.36, 21.14], [1.89, 10.67, 21.21], [3.77, 10.67, 21.25], [1.89, 14.57, 22.37], [1.89, 11.89, 22.73], [0.0, 10.63, 23.88], [1.89, 13.44, 23.78], [0.0, 13.25, 23.86], [1.89, 14.88, 24.91], [0.02, 0.95, 36.39], [1.9, 14.97, 35.78], [1.9, 0.95, 33.69], [0.02, 14.97, 33.13], [1.9, 0.97, 30.34], [0.01, 14.93, 29.82], [0.0, 0.96, 27.69], [1.9, 14.88, 27.24], [0.02, 12.97, 36.39], [1.9, 10.96, 35.78], [1.9, 12.96, 33.69], [0.02, 10.96, 33.13], [1.9, 12.97, 30.45], [0.01, 11.0, 30.01], [0.01, 12.71, 27.74], [1.9, 10.79, 27.26], [0.02, 8.96, 36.39], [1.9, 6.96, 35.78], [1.9, 8.96, 33.69], [0.02, 6.96, 33.13], [1.9, 8.97, 30.62], [0.0, 6.91, 30.05], [0.01, 8.92, 28.19], [1.9, 7.09, 27.29], [0.02, 4.96, 36.39], [1.9, 2.95, 35.78], [1.9, 4.96, 33.69], [0.02, 2.96, 33.13], [1.9, 4.94, 30.48], [0.01, 3.0, 29.78], [0.01, 5.2, 27.83], [1.9, 3.09, 27.14]], "relaxed_positions_A": [[1.89, 4.32, 6.81], [0.0, 5.28, 7.78], [1.89, 2.82, 7.89], [0.0, 2.53, 7.71], [1.89, 1.28, 9.02], [1.89, 3.9, 9.34], [3.77, 2.65, 10.52], [1.89, 5.34, 10.5], [0.0, 5.36, 10.5], [1.89, 4.06, 11.91], [1.89, 1.38, 11.79], [0.0, 0.0, 13.17], [1.89, 2.67, 13.17], [0.0, 2.67, 13.17], [1.89, 1.33, 14.51], [1.89, 4.0, 14.51], [0.0, 2.67, 15.84], [1.89, 0.0, 15.84], [0.0, 0.0, 15.84], [1.89, 4.0, 17.18], [1.89, 1.33, 17.18], [0.0, 0.0, 18.51], [1.89, 2.67, 18.51], [0.0, 2.67, 18.51], [1.89, 1.4, 19.92], [1.89, 4.08, 19.78], [3.78, 2.67, 21.15], [1.89, 16.01, 21.19], [0.0, 0.03, 21.17], [1.89, 3.89, 22.34], [1.89, 1.19, 22.7], [-0.0, 16.0, 23.98], [1.89, 2.75, 23.7], [0.0, 2.56, 23.78], [1.89, 4.04, 24.96], [1.89, 9.66, 6.81], [0.0, 10.61, 7.78], [1.89, 8.16, 7.89], [0.0, 7.87, 7.71], [1.89, 6.62, 9.02], [1.89, 9.23, 9.34], [3.77, 7.99, 10.52], [1.89, 10.68, 10.5], [0.0, 10.7, 10.5], [1.89, 9.4, 11.91], [1.89, 6.72, 11.79], [0.0, 5.34, 13.17], [1.89, 8.01, 13.17], [0.0, 8.01, 13.17], [1.89, 6.67, 14.51], [1.89, 9.34, 14.51], [0.0, 8.01, 15.84], [1.89, 5.34, 15.84], [0.0, 5.34, 15.84], [1.89, 9.34, 17.18], [1.89, 6.67, 17.18], [0.0, 5.34, 18.51], [1.89, 8.01, 18.51], [0.0, 8.01, 18.51], [1.89, 6.74, 19.93], [1.89, 9.4, 19.8], [3.78, 7.96, 21.21], [1.89, 5.34, 21.22], [-0.0, 5.38, 21.19], [1.89, 9.24, 22.41], [1.89, 6.57, 22.74], [0.0, 5.25, 24.05], [1.89, 8.14, 23.86], [-0.0, 7.94, 23.94], [1.89, 9.64, 25.02], [1.89, 15.0, 6.81], [0.0, 15.95, 7.78], [1.89, 13.5, 7.89], [0.0, 13.21, 7.71], [1.89, 11.96, 9.02], [1.89, 14.57, 9.34], [3.77, 13.32, 10.52], [1.89, 0.0, 10.5], [0.0, 0.02, 10.5], [1.89, 14.74, 11.91], [1.89, 12.06, 11.79], [0.0, 10.68, 13.17], [1.89, 13.35, 13.17], [0.0, 13.35, 13.17], [1.89, 12.01, 14.51], [1.89, 14.68, 14.51], [0.0, 13.35, 15.84], [1.89, 10.68, 15.84], [0.0, 10.68, 15.84], [1.89, 14.68, 17.18], [1.89, 12.01, 17.18], [0.0, 10.68, 18.51], [1.89, 13.35, 18.51], [0.0, 13.35, 18.51], [1.89, 12.06, 19.91], [1.89, 14.75, 19.77], [3.78, 13.35, 21.16], [1.89, 10.66, 21.19], [3.78, 10.69, 21.21], [1.89, 14.56, 22.33], [1.89, 11.9, 22.69], [-0.0, 10.65, 23.86], [1.89, 13.46, 23.75], [-0.0, 13.25, 23.81], [1.89, 14.85, 24.91], [0.0, 0.86, 36.66], [1.88, 14.87, 36.05], [1.89, 0.85, 33.96], [0.0, 14.87, 33.4], [1.89, 0.87, 30.5], [-0.0, 14.88, 29.92], [0.0, 0.89, 27.77], [1.89, 14.78, 27.29], [0.0, 12.87, 36.66], [1.88, 10.86, 36.05], [1.89, 12.87, 33.96], [0.0, 10.87, 33.4], [1.89, 12.89, 30.67], [0.0, 10.91, 30.16], [0.0, 12.7, 28.0], [1.89, 10.68, 27.37], [0.0, 8.86, 36.66], [1.88, 6.86, 36.05], [1.89, 8.86, 33.96], [0.0, 6.86, 33.4], [1.89, 8.87, 30.86], [0.0, 6.8, 30.2], [-0.0, 8.83, 28.38], [1.89, 7.0, 27.44], [0.0, 4.86, 36.66], [1.88, 2.86, 36.05], [1.89, 4.86, 33.96], [0.0, 2.86, 33.4], [1.89, 4.82, 30.69], [0.0, 2.86, 29.88], [0.0, 5.03, 28.02], [1.89, 3.03, 27.19]], "largest_force_eV_per_A": 0.075}, "notes_on_the_results": {"warnings": ["LaAlO₃'s bare levels, and so the dipole, are those of its partly filled plane, and may be far from a real surface's. So may the line-up, where the crystals hardly bond."]}, "run_times": ["structure search with the learned potential PET-MAD and D3 (137 atoms): 417 s on 16 vCPUs (AMD EPYC).", "r²SCAN+rVV10 potentials and edges of a bulk crystal in our DFT code (5 atoms): 4 s on 16 vCPUs (AMD EPYC).", "HSE06 band edges of a bulk crystal in our DFT code (5 atoms): 5 s on 16 vCPUs (AMD EPYC).", "r²SCAN+rVV10 relaxation of a slab in our DFT code, 2 runs (105 to 137 atoms): 71 to 1,160 s each on 16 vCPUs (AMD EPYC, Intel Xeon).", "r²SCAN+rVV10 single point of a slab in our DFT code, 2 runs (105 to 137 atoms): 113 to 335 s each on 16 vCPUs (AMD EPYC).", "r²SCAN+rVV10 relaxation of a slab in our DFT code (32 atoms): 241 s on 16 vCPUs (AMD EPYC).", "r²SCAN+rVV10 single point of a slab in our DFT code (32 atoms): 109 s on 16 vCPUs (AMD EPYC)."]}